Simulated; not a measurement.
{"material": "amorphous Si₅₈Y₃₀Sc₁₂ oxynitride with 5% N", "family": "silicate, aluminate and oxynitride glasses", "design": {"Al": 0, "Mg": 0, "Sr": 0, "La": 0, "Y": 30, "Sc": 12, "Ta": 0, "Ti": 0, "nitrogen": 5}, "nominal_atomic_percent": {"Si": 21.12, "Y": 10.92, "Sc": 4.37, "O": 60.41, "N": 3.18}, "method": "One small cell of this glass, which a learned potential quenched from the melt. r²SCAN in the DFT code relaxed the atoms without spin, in a cell whose volume the potential had set, and HSE06 was run on the result. A gap lies between a cell's highest filled and lowest empty levels at Γ, so tail and defect states count. The formation energy is from the elements' crystals and O₂ and N₂ molecules, with no correction. The quench is many orders of magnitude faster than any real melt's, and the glass has no hydrogen or pores, so a deposited film may be denser or lighter. This composition may crystallise, unmix or lose nitrogen when it is really melted.", "check_against_measurements": "None of these values has been checked against measurements.", "atoms_in_the_cell": {"N": 2, "O": 49, "Sc": 3, "Si": 17, "Y": 9}, "shows_crystalline_order": false, "formation_energy_ev_per_atom": -3.199, "r2scan_gap_ev": 4.611, "hse06_gap_ev": 5.798, "relaxation": {"converged": true, "steps": 7, "energy_change_ev": -0.105, "largest_force_left_ev_per_angstrom": 0.052}, "structure_from_the_learned_potential": {"cubic_cell_side_angstrom": 10.254, "positions_angstrom": {"N": [[2.15, 9.753, 4.933], [1.051, 6.869, 4.866]], "O": [[6.802, 2.827, 7.693], [5.044, 8.413, 1.164], [8.851, 6.148, 10.023], [6.346, 3.104, 4.45], [9.394, 2.422, 6.815], [6.968, 1.155, 9.585], [7.425, 0.379, 5.552], [3.123, 7.332, 0.054], [3.707, 4.59, 5.049], [1.132, 6.109, 1.19], [5.221, 3.322, 9.842], [1.496, 6.466, 8.621], [0.223, 1.461, 4.655], [2.51, 2.109, 8.978], [6.903, 2.148, 2.131], [0.912, 9.408, 0.387], [4.798, 10.087, 4.935], [1.261, 3.58, 6.386], [8.772, 7.384, 5.915], [2.635, 9.732, 8.245], [6.726, 9.018, 3.382], [3.279, 7.59, 6.065], [7.282, 6.865, 8.061], [0.161, 4.066, 9.44], [6.51, 4.876, 2.425], [6.29, 8.408, 6.06], [9.096, 6.754, 3.302], [8.879, 8.71, 8.753], [5.034, 8.284, 8.682], [7.35, 8.031, 0.458], [4.43, 3.266, 2.693], [0.78, 1.677, 1.332], [9.99, 0.994, 9.192], [9.884, 9.13, 4.271], [7.821, 3.695, 9.957], [9.741, 3.814, 4.307], [2.023, 3.793, 3.015], [0.058, 10.002, 6.736], [6.624, 5.826, 5.724], [3.0, 4.701, 10.179], [3.382, 0.633, 2.7], [3.852, 0.557, 0.16], [8.871, 0.365, 1.376], [4.647, 0.799, 7.718], [3.077, 7.87, 3.273], [3.267, 2.07, 4.807], [9.436, 4.256, 1.642], [5.305, 5.99, 10.065], [4.193, 4.88, 7.842]], "Sc": [[0.459, 5.298, 2.923], [0.68, 2.625, 8.284], [4.341, 9.12, 7.051]], "Si": [[6.693, 2.733, 9.294], [8.074, 7.447, 9.374], [3.405, 0.52, 4.31], [9.151, 4.565, 0.054], [3.478, 0.778, 8.823], [2.026, 6.08, 10.132], [7.252, 7.082, 6.452], [3.322, 3.484, 3.949], [6.115, 3.387, 2.897], [2.393, 7.978, 4.711], [4.776, 7.552, 10.065], [0.02, 2.91, 5.533], [10.236, 0.5, 0.493], [0.499, 10.164, 5.199], [4.486, 4.726, 9.418], [6.42, 9.611, 4.862], [9.746, 7.516, 4.6]], "Y": [[2.874, 2.425, 1.103], [2.374, 5.56, 6.589], [6.657, 10.208, 1.162], [9.14, 2.297, 2.644], [5.692, 3.997, 6.22], [0.759, 8.715, 8.464], [8.193, 0.71, 7.562], [7.062, 6.918, 2.376], [2.87, 9.09, 1.529]]}}, "structure_relaxed_by_dft": {"cubic_cell_side_angstrom": 10.254, "positions_angstrom": {"N": [[2.17, 9.762, 5.008], [1.06, 6.906, 4.937]], "O": [[6.822, 2.835, 7.673], [5.021, 8.427, 1.145], [8.853, 6.09, 10.0], [6.356, 3.119, 4.441], [9.4, 2.432, 6.804], [6.932, 1.134, 9.565], [7.445, 0.436, 5.462], [3.107, 7.331, 0.019], [3.75, 4.598, 5.045], [1.153, 6.081, 1.19], [5.235, 3.327, 9.811], [1.483, 6.431, 8.61], [0.246, 1.476, 4.656], [2.492, 2.098, 8.987], [6.859, 2.115, 2.127], [0.902, 9.424, 0.374], [4.81, 10.124, 4.939], [1.253, 3.601, 6.369], [8.757, 7.478, 5.905], [2.647, 9.719, 8.279], [6.72, 8.986, 3.404], [3.321, 7.578, 6.081], [7.29, 6.818, 8.042], [0.177, 4.033, 9.459], [6.519, 4.848, 2.398], [6.314, 8.492, 6.123], [9.128, 6.743, 3.335], [8.881, 8.656, 8.774], [5.05, 8.281, 8.687], [7.333, 7.96, 0.465], [4.414, 3.255, 2.69], [0.74, 1.676, 1.336], [9.953, 1.002, 9.187], [9.927, 9.153, 4.247], [7.842, 3.629, 9.961], [9.715, 3.818, 4.304], [2.008, 3.814, 3.059], [0.026, 10.019, 6.735], [6.635, 5.93, 5.619], [3.014, 4.691, 10.159], [3.333, 0.613, 2.721], [3.854, 0.591, 0.181], [8.845, 0.36, 1.361], [4.645, 0.79, 7.746], [3.07, 7.887, 3.311], [3.27, 2.083, 4.809], [9.43, 4.229, 1.649], [5.302, 5.994, 10.063], [4.241, 4.887, 7.826]], "Sc": [[0.442, 5.277, 2.906], [0.661, 2.601, 8.279], [4.344, 9.141, 7.074]], "Si": [[6.696, 2.713, 9.27], [8.071, 7.396, 9.379], [3.401, 0.532, 4.334], [9.149, 4.519, 0.05], [3.469, 0.779, 8.843], [2.03, 6.06, 10.116], [7.254, 7.131, 6.442], [3.323, 3.497, 3.958], [6.095, 3.371, 2.888], [2.411, 7.992, 4.759], [4.76, 7.545, 10.057], [0.021, 2.927, 5.523], [10.211, 0.498, 0.48], [0.512, 10.184, 5.208], [4.5, 4.728, 9.405], [6.421, 9.634, 4.86], [9.764, 7.549, 4.616]], "Y": [[2.836, 2.412, 1.108], [2.4, 5.558, 6.591], [6.652, 10.196, 1.138], [9.103, 2.259, 2.669], [5.757, 4.075, 6.19], [0.756, 8.707, 8.448], [8.179, 0.722, 7.5], [7.059, 6.888, 2.447], [2.868, 9.064, 1.545]]}}, "run_times": ["a learned potential's quench at 7 K/ps in LAMMPS, 4 melts to a run, 4 runs (398 to 401 atoms): 4,222 to 4,800 s each on 4 vCPUs (AMD EPYC).", "a learned potential's quench of 6 small cells in LAMMPS (82 atoms): 258 s on 4 vCPUs (AMD EPYC).", "r²SCAN relaxation, 6 runs (80 to 82 atoms): 28 to 106 s each on 16 vCPUs (AMD EPYC, Intel Xeon).", "r²SCAN single point, 6 runs (80 to 82 atoms): 6 to 19 s each on 16 vCPUs (AMD EPYC, Intel Xeon).", "HSE06 single point, 6 runs (80 to 82 atoms): 12 to 40 s each on 16 vCPUs (AMD EPYC, Intel Xeon)."]}